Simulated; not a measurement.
{"material": "R3m GeTe(11-20) on Cc Cu₂SiS₃(010)", "family": "junctions of semiconductors and insulators", "design": {"substrate": "Cu2SiS3", "film": "GeTe", "fit": 1}, "method": "One abrupt interface between two stoichiometric slabs in vacuum, at 0 K, with the film strained to the substrate. Indices are on the axes of each space group's standard setting. Each crystal was relaxed beforehand in r²SCAN+rVV10 in VASP. The learned potential PET-MAD ranked its faces and endings, and with D3 chose the arrangement, and but for magnetic metals and some other magnets set the film's thinning and inner displacements and each slab's far face, which DFT holds as they are. r²SCAN+rVV10 in our DFT code (PAW, 480 eV, dipole correction) relaxed up to 6 Å on each side of the interface, and the same atoms of each slab alone, for up to three pairs of endings. The values are those of the pair with the highest work of separation less the cost of its two cuts, which is the potential's less what the bare slabs gain in DFT. Band edges are those of the unstrained bulk crystals in HSE06, plus any spin–orbit shift, lined up by the atoms' potentials in each slab's middle, and followed to the interface along any field there. The spin–orbit shifts of GeTe are HSE06's own, on that build. They're how far the whole zone's edges move, against the mean potential, when the coupling is turned on. The spin–orbit shifts of Cu₂SiS₃ are from r²SCAN in VASP.", "check_against_measurements": {"summary": "The valence offsets were compared with published measurements on 103 pairs, whatever face was measured, and the conduction offsets on 40, many of them derived from measured gaps. They were 0.91 and 0.93 eV off (root mean square). Half of the valence offsets were within 0.38 eV, but 19 missed by over 1 eV, and the worst by 3.9 eV. Sorted afterwards, those with a face that is said to be made neutral by a partly filled plane, or with a warning of a field, did no better than predicting no change, and those with a gap of over 6 eV were about 1.2 eV off. The work and the dipole are unchecked. About a fifth of the library was added after this comparison: most of its magnets, ordered alloys and semimetals, every crystal of over 24 atoms, and those with Pr, Nd or a noble gas.", "properties": {"valence offset": {"bar": "missed, with a mean error in a change of 0.92 eV, against a bar of 0.35 and 1.76 for predicting no change", "least_change_taken_as_resolved": "0.95 eV"}, "conduction offset": {"bar": "missed, with a mean error in a change of 0.70 eV, against a bar of 0.35 and 1.42 for predicting no change", "least_change_taken_as_resolved": "0.95 eV"}}}, "known_limit": "Our DFT code often warns that a k-mesh, which is shifted off Γ, lacks the crystal's symmetry. For 107 bulk crystals with that warning, the HSE06 gaps were within 0.1 eV of VASP's. Its effect on the slabs is untested.", "warnings": ["Nothing tests how far the two crystals would react in time, or whether this interface could be grown. Other faces, endings or oxygen contents can give very different values."], "caution": "Some of these results are doubtful; see the notes after them.", "substrate": {"formula": "Cu2SiS3", "space_group": "Cc", "lattice_lengths_A": [6.284, 11.067, 6.266], "face": "(010)", "cells_in_the_ending": 1, "outer_planes_before_relaxing": "CuSiS₂, Cu₂S₂ at 1.9 Å", "on_the_relaxed_bare_face": "each element's outermost atom lies at a depth of 0.0 Å for S, 0.9 Å for Cu and 0.9 Å for Si", "hse06_gap_eV": 2.51, "r2scan_rvv10_gap_without_spin_orbit_coupling_eV": 1.66, "spin_orbit_coupling_included": true, "bare_ionisation_energy_eV": 6.07, "bare_electron_affinity_eV": 3.56}, "film": {"formula": "GeTe", "space_group": "R3m", "lattice_lengths_A": [4.177, 4.177, 10.751], "face": "(11-20)", "cells_in_the_ending": 1, "outer_planes_before_relaxing": "GeTe, GeTe at 2.1 Å", "on_the_relaxed_bare_face": "each element's outermost atom lies at a depth of 0.0 Å for Te and 0.3 Å for Ge", "note": "The lattice lengths are the unstrained crystal's, and the bare levels the strained film's.", "hse06_gap_eV": 0.6, "r2scan_rvv10_gap_without_spin_orbit_coupling_eV": 0.55, "spin_orbit_coupling_included": true, "bare_ionisation_energy_eV": 4.61, "bare_electron_affinity_eV": 4.01}, "fit": "3 cells of GeTe(11-20) on 2 of Cu₂SiS₃(010), with [1-102] along [101], in 74.8 Å² and 162 atoms; the film is strained by −0.3% and −3.6% in the plane and +1.4% along its normal", "values": {"valence_offset_eV": 0.61, "conduction_offset_eV": -1.29, "work_of_separation_J_per_m2": 0.32, "shortest_distance_across_A": 2.5, "interface_dipole_eV": -0.84, "alignment": "straddling (type I), with the lower conduction edge in GeTe and the higher valence edge in GeTe"}, "standard_errors": {}, "definitions": {"valence_offset_eV": "The film's valence edge less the substrate's.", "conduction_offset_eV": "The film's conduction edge less the substrate's.", "work_of_separation_J_per_m2": "The energy to part the interface into two relaxed slabs, with the film still strained.", "shortest_distance_across_A": "The shortest distance between an atom of the substrate and one of the film.", "interface_dipole_eV": "How far joining raises the film's levels against the substrate's, from where a common vacuum level puts them."}, "search": ["the learned potential PET-MAD, with D3's dispersion, relaxed 32 placings, and has a work of separation of 0.36 J/m² for this one", "Cu₂SiS₃ ends, before relaxing and in one cell of its face, in CuSiS₂, Cu₂S₂ at 1.9 Å", "GeTe ends, before relaxing and in one cell of its face, in GeTe, GeTe at 2.1 Å"], "other_endings": [], "bonding": "shortest distance across 2.50 Å (Ge–S, the film's atom first); contacts within 1.17 times their covalent radii and 0.7 Å of both atoms' shortest: Ge–S 1.3 per nm² at 2.50 Å, Te–Si 2.7 per nm² at 2.64–2.69 Å", "structure": {"cell_A": [[4.291, 5.966, 0.0], [-8.242, 5.966, 0.0], [0.0, 0.0, 57.6]], "symbols": "S S Si Cu S Cu Cu S Cu Si S S S S Si Cu S Cu Cu S Cu Si S S S S Si Cu S Cu Cu S Cu Si S S S S Si Cu S Cu Cu S Cu Si S S S S Si Cu S Cu Cu S Cu Si S S S S Si Cu S Cu Cu S Cu Si S S S S Si Cu S Cu Cu S Cu Si S S S S Si Cu S Cu Cu S Cu Si S S Ge Te Ge Te Ge Te Ge Te Ge Te Ge Te Ge Te Ge Te Ge Te Ge Te Ge Te Ge Te Ge Te Ge Te Ge Te Ge Te Ge Te Ge Te Ge Te Ge Te Ge Te Ge Te Ge Te Ge Te Ge Te Ge Te Ge Te Ge Te Ge Te Ge Te Ge Te Ge Te Ge Te", "substrate_atoms": 96, "positions_from_the_learned_potential_A": [[0.13, 2.33, 6.63], [2.09, 5.19, 6.76], [1.75, 3.28, 7.48], [-0.4, 0.33, 7.51], [-5.05, 8.29, 8.65], [-2.76, 8.93, 8.61], [-5.05, 5.96, 8.74], [-0.97, 5.27, 8.92], [-6.08, 8.96, 10.56], [-8.15, 6.1, 10.61], [0.01, 2.23, 10.64], [2.29, 5.31, 10.71], [-0.84, 5.3, 12.4], [-5.11, 8.2, 12.49], [-5.02, 6.11, 12.5], [-0.99, 2.99, 12.53], [2.13, 5.27, 14.2], [-1.99, 5.98, 14.27], [2.13, 3.0, 14.39], [-0.01, 2.29, 14.45], [-5.11, 5.97, 16.13], [-0.9, 3.12, 16.16], [-0.99, 5.22, 16.16], [-4.96, 8.28, 16.26], [0.14, 2.32, 17.93], [2.14, 5.22, 18.03], [2.23, 3.12, 18.03], [0.0, 0.01, 18.06], [-5.12, 8.26, 19.74], [-2.98, 8.96, 19.8], [-5.12, 5.98, 19.92], [-1.0, 5.27, 19.99], [2.15, 2.99, 21.66], [0.09, 0.14, 21.69], [-0.0, 2.23, 21.7], [2.29, 5.3, 21.79], [-0.87, 5.32, 23.47], [-5.09, 8.2, 23.57], [-5.02, 6.1, 23.57], [-1.0, 3.02, 23.59], [2.15, 5.25, 25.25], [-2.0, 6.05, 25.35], [-6.11, 8.92, 25.49], [-0.02, 2.29, 25.48], [-5.39, 6.1, 26.9], [-1.0, 3.07, 27.18], [-0.9, 5.16, 27.11], [-5.0, 8.25, 27.37], [-1.85, 8.29, 6.63], [-4.17, 5.19, 6.76], [-4.51, 3.28, 7.48], [-2.37, 6.3, 7.51], [-3.07, 2.32, 8.65], [-0.79, 2.97, 8.61], [1.22, 5.96, 8.74], [-7.24, 5.27, 8.92], [-4.1, 2.99, 10.56], [-1.88, 6.1, 10.61], [-1.97, 8.19, 10.64], [-3.97, 5.31, 10.71], [-7.11, 5.3, 12.4], [1.16, 8.2, 12.49], [1.24, 6.11, 12.5], [-2.96, 8.96, 12.53], [-4.14, 5.27, 14.2], [-0.01, 0.01, 14.27], [-4.13, 3.0, 14.39], [-1.99, 8.26, 14.45], [1.16, 5.97, 16.13], [-2.88, 9.09, 16.16], [-2.97, 11.18, 16.16], [-2.99, 2.32, 16.26], [-1.83, 8.28, 17.93], [-4.12, 5.22, 18.03], [-4.04, 3.12, 18.03], [-1.97, 5.97, 18.06], [-3.15, 2.29, 19.74], [-1.0, 3.0, 19.8], [1.14, 5.98, 19.92], [-7.27, 5.27, 19.99], [-4.12, 2.99, 21.66], [-1.89, 6.11, 21.69], [-1.98, 8.2, 21.7], [-3.98, 5.3, 21.79], [-7.08, 5.26, 23.43], [1.15, 8.19, 23.55], [1.23, 6.1, 23.57], [-2.91, 8.88, 23.69], [-4.12, 5.25, 25.26], [-0.02, 0.06, 25.17], [0.16, 8.91, 25.45], [-2.0, 8.31, 25.7], [0.98, 6.35, 26.83], [-3.07, 9.24, 27.29], [-3.18, 11.33, 27.17], [-3.06, 2.52, 27.41], [-5.76, 8.85, 50.69], [-2.71, 9.95, 50.97], [-7.78, 5.87, 49.07], [2.05, 4.98, 48.85], [-5.75, 8.72, 46.57], [-2.73, 9.91, 46.65], [-7.79, 5.69, 44.59], [2.06, 4.95, 44.6], [-5.64, 8.68, 42.48], [-2.72, 9.92, 42.48], [-7.79, 5.69, 40.36], [2.06, 4.95, 40.36], [-5.64, 8.68, 38.24], [-2.72, 9.92, 38.25], [-7.79, 5.69, 36.12], [2.06, 4.95, 36.13], [-5.74, 8.73, 34.04], [-2.73, 9.96, 34.03], [-7.82, 5.76, 31.96], [2.03, 5.02, 32.0], [-5.64, 9.0, 29.67], [-2.53, 9.59, 29.86], [-4.44, 4.87, 50.69], [-1.4, 5.97, 50.97], [-2.17, 7.86, 49.07], [-4.88, 6.97, 48.85], [-4.43, 4.75, 46.57], [-1.41, 5.93, 46.65], [-2.18, 7.68, 44.59], [-4.87, 6.94, 44.6], [-4.33, 4.7, 42.48], [-1.4, 5.94, 42.48], [-2.18, 7.68, 40.36], [-4.87, 6.94, 40.36], [-4.33, 4.7, 38.24], [-1.4, 5.94, 38.25], [-2.18, 7.68, 36.12], [-4.87, 6.94, 36.13], [-4.35, 4.77, 34.09], [-1.38, 5.88, 34.12], [-2.2, 7.67, 31.91], [-4.88, 6.92, 31.52], [-4.36, 4.85, 29.56], [-1.42, 6.06, 29.97], [1.16, 6.86, 50.69], [-0.08, 1.99, 50.97], [-0.86, 3.88, 49.07], [-3.56, 2.99, 48.85], [1.18, 6.74, 46.57], [-0.1, 1.96, 46.65], [-0.86, 3.7, 44.59], [-3.55, 2.96, 44.6], [1.28, 6.69, 42.48], [-0.09, 1.97, 42.48], [-0.86, 3.7, 40.36], [-3.55, 2.96, 40.36], [1.28, 6.69, 38.24], [-0.09, 1.97, 38.25], [-0.86, 3.7, 36.12], [-3.55, 2.96, 36.13], [1.25, 6.71, 34.08], [-0.09, 1.91, 34.02], [-0.82, 3.9, 31.56], [-3.49, 3.04, 31.56], [1.23, 6.77, 29.83], [-0.03, 2.13, 29.44]], "relaxed_positions_A": [[0.13, 2.33, 6.63], [2.09, 5.19, 6.76], [1.75, 3.28, 7.48], [-0.4, 0.33, 7.51], [-5.05, 8.29, 8.65], [-2.76, 8.93, 8.61], [-5.05, 5.96, 8.74], [-0.97, 5.27, 8.92], [-6.08, 8.96, 10.56], [-8.15, 6.1, 10.61], [0.01, 2.23, 10.64], [2.29, 5.31, 10.71], [-0.84, 5.3, 12.4], [-5.11, 8.2, 12.49], [-5.02, 6.11, 12.5], [-0.99, 2.99, 12.53], [2.13, 5.27, 14.2], [-1.99, 5.98, 14.27], [2.13, 3.0, 14.39], [-0.01, 2.29, 14.45], [-5.11, 5.97, 16.13], [-0.9, 3.12, 16.16], [-0.99, 5.22, 16.16], [-4.96, 8.28, 16.26], [0.14, 2.32, 17.93], [2.14, 5.22, 18.03], [2.23, 3.12, 18.03], [0.0, 0.01, 18.06], [-5.12, 8.26, 19.74], [-2.98, 8.96, 19.8], [-5.12, 5.98, 19.92], [-1.0, 5.27, 19.99], [2.15, 2.99, 21.66], [0.09, 0.14, 21.69], [-0.0, 2.23, 21.7], [2.29, 5.3, 21.79], [-0.87, 5.32, 23.48], [-5.09, 8.2, 23.58], [-5.02, 6.11, 23.57], [-1.02, 3.02, 23.57], [2.13, 5.25, 25.25], [-2.01, 6.05, 25.37], [-6.12, 8.93, 25.5], [-0.02, 2.29, 25.46], [-5.4, 6.11, 26.9], [-1.0, 3.07, 27.16], [-0.92, 5.16, 27.13], [-5.03, 8.26, 27.39], [-1.85, 8.29, 6.63], [-4.17, 5.19, 6.76], [-4.51, 3.28, 7.48], [-2.37, 6.3, 7.51], [-3.07, 2.32, 8.65], [-0.79, 2.97, 8.61], [1.22, 5.96, 8.74], [-7.24, 5.27, 8.92], [-4.1, 2.99, 10.56], [-1.88, 6.1, 10.61], [-1.97, 8.19, 10.64], [-3.97, 5.31, 10.71], [-7.11, 5.3, 12.4], [1.16, 8.2, 12.49], [1.24, 6.11, 12.5], [-2.96, 8.96, 12.53], [-4.14, 5.27, 14.2], [-0.01, 0.01, 14.27], [-4.13, 3.0, 14.39], [-1.99, 8.26, 14.45], [1.16, 5.97, 16.13], [-2.88, 9.09, 16.16], [-2.97, 11.18, 16.16], [-2.99, 2.32, 16.26], [-1.83, 8.28, 17.93], [-4.12, 5.22, 18.03], [-4.04, 3.12, 18.03], [-1.97, 5.97, 18.06], [-3.15, 2.29, 19.74], [-1.0, 3.0, 19.8], [1.14, 5.98, 19.92], [-7.27, 5.27, 19.99], [-4.12, 2.99, 21.66], [-1.89, 6.11, 21.69], [-1.98, 8.2, 21.7], [-3.98, 5.3, 21.79], [-7.09, 5.27, 23.44], [1.14, 8.2, 23.57], [1.23, 6.1, 23.56], [-2.92, 8.91, 23.67], [-4.13, 5.25, 25.27], [-0.04, 0.05, 25.2], [0.15, 8.92, 25.48], [-2.02, 8.31, 25.7], [0.95, 6.34, 26.85], [-3.09, 9.24, 27.27], [-3.18, 11.34, 27.18], [-3.06, 2.5, 27.42], [-5.74, 8.83, 50.66], [-2.69, 9.94, 50.93], [-7.76, 5.86, 49.03], [2.07, 4.97, 48.81], [-5.73, 8.71, 46.54], [-2.71, 9.9, 46.62], [-7.77, 5.68, 44.56], [2.08, 4.94, 44.56], [-5.62, 8.66, 42.44], [-2.7, 9.91, 42.45], [-7.77, 5.68, 40.32], [2.08, 4.94, 40.33], [-5.62, 8.66, 38.21], [-2.7, 9.91, 38.21], [-7.77, 5.68, 36.09], [2.08, 4.94, 36.09], [-5.73, 8.7, 33.99], [-2.7, 9.95, 34.02], [-7.81, 5.75, 31.97], [2.06, 5.03, 31.97], [-5.66, 9.01, 29.68], [-2.57, 9.59, 29.88], [-4.42, 4.86, 50.66], [-1.38, 5.96, 50.93], [-2.15, 7.84, 49.03], [-4.86, 6.95, 48.81], [-4.41, 4.74, 46.54], [-1.39, 5.92, 46.62], [-2.16, 7.67, 44.56], [-4.84, 6.93, 44.56], [-4.3, 4.69, 42.44], [-1.38, 5.93, 42.45], [-2.16, 7.67, 40.32], [-4.84, 6.93, 40.33], [-4.3, 4.69, 38.21], [-1.38, 5.93, 38.21], [-2.16, 7.67, 36.09], [-4.84, 6.93, 36.09], [-4.34, 4.76, 34.07], [-1.37, 5.87, 34.1], [-2.19, 7.7, 31.93], [-4.9, 6.93, 31.54], [-4.43, 4.85, 29.57], [-1.43, 6.08, 29.98], [1.19, 6.85, 50.66], [-0.06, 1.98, 50.93], [-0.83, 3.87, 49.03], [-3.54, 2.98, 48.81], [1.2, 6.72, 46.54], [-0.08, 1.94, 46.62], [-0.84, 3.69, 44.56], [-3.53, 2.95, 44.56], [1.3, 6.68, 42.44], [-0.07, 1.95, 42.45], [-0.84, 3.69, 40.32], [-3.53, 2.95, 40.33], [1.3, 6.68, 38.21], [-0.07, 1.95, 38.21], [-0.84, 3.69, 36.09], [-3.53, 2.95, 36.09], [1.25, 6.69, 34.07], [-0.06, 1.92, 33.96], [-0.83, 3.9, 31.54], [-3.51, 3.07, 31.58], [1.19, 6.81, 29.82], [-0.03, 2.14, 29.44]], "largest_force_eV_per_A": 0.029}, "notes_on_the_results": {"warnings": ["The comparison with measurements had no search of the whole zone, and took every spin–orbit shift from r²SCAN, so it doesn't test how the edges of GeTe are found here."]}, "run_times": ["structure search with the learned potential PET-MAD and D3 (162 atoms): 236 s on 16 vCPUs (AMD EPYC).", "r²SCAN+rVV10 potentials and edges of a bulk crystal in our DFT code, 2 runs (2 to 12 atoms): 11 s each on 16 vCPUs (AMD EPYC).", "HSE06 band edges of a bulk crystal in our DFT code, 2 runs (2 to 12 atoms): 11 to 19 s each on 16 vCPUs (AMD EPYC).", "r²SCAN+rVV10 relaxation of a slab in our DFT code, 3 runs (66 to 162 atoms): 52 to 368 s each on 16 vCPUs (AMD EPYC, Intel Xeon).", "r²SCAN+rVV10 single point of a slab in our DFT code, 3 runs (66 to 162 atoms): 69 to 294 s each on 16 vCPUs (AMD EPYC, Intel Xeon).", "HSE06 band edges of Cu₂SiS₃, at listed points and over the zone, in our DFT code (12 atoms): 22 s on 16 vCPUs (AMD EPYC).", "HSE06 band edges of GeTe, at listed points and over the zone, in our DFT code (2 atoms): 11 s on 16 vCPUs (AMD EPYC).", "HSE06 band edges of GeTe over the zone, without and with spin–orbit coupling, each started from r²SCAN, in our DFT code (2 atoms): 110 s on 16 vCPUs (Intel Xeon)."]}